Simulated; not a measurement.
{"formula": "RaVN2", "space_group": "Cmce", "property": "effective masses", "method": {"name": "r²SCAN without spin–orbit coupling or phonons, as the bare bands' conductivity masses, averaged over each edge's carriers at 300 K", "program": "The DFT code and BoltzTraP2 26.3.1"}, "notes": ["A carrier's mass is the harmonic mean over directions.", "The distance to the next band is the least at one k-point, among the states within 0.1 eV of the edge.", "Coordinates of k are in the reciprocal axes of the conventional cell.", "The remaining notes are on the crystal's structure and ground state.", "Nearly all the compounds of Ra from which the hull is built are copies of like elements' compounds, so a missing competing phase is likelier than usual."], "caution": "Some of these results are doubtful; see the notes after them.", "values": {"electron_mass_mₑ": 2.0, "electron_masses_by_direction_mₑ": {"along a": 0.98, "along c": 3.0, "along b": 8.2}, "electron_density_of_states_mass_mₑ": 5.3, "effective_density_of_conduction_states_at_300_K_per_cm3": 3.1e+20, "conduction_bottom_at": "near k = (0.33, 0, 0.07)", "distance_to_the_next_conduction_band_eV": 0.0, "hole_mass_mₑ": 1.7, "hole_masses_by_direction_mₑ": {"along c": 1.6, "along a": 1.6, "along b": 1.9}, "hole_density_of_states_mass_mₑ": 1.6, "effective_density_of_valence_states_at_300_K_per_cm3": 5e+19, "valence_top_at": "Γ", "distance_to_the_next_valence_band_eV": 0.22}, "structure": {"cell": {"a": 5.883, "b": 12.018, "c": 7.91}, "sites": [["Ra", "8f", 0, 0.1669, 0.0693], ["V", "8f", 0, 0.0516, 0.641], ["N", "8e", 0.25, 0.3933, 0.25], ["N", "8f", 0, 0.1032, 0.4176]], "relaxed_in": "r²SCAN", "starting_structure": "a guess, made by putting other elements into another crystal's structure, with its cell estimated from like compounds, by learned potentials and a fit to DFT's volumes"}, "ground_state": {"method": "r²SCAN", "program": "dft", "energy_above_hull_meV_per_atom": 13, "magnetic_order": "none"}, "notes_on_the_results": {"notes": ["The gap of these bands, 0.17 eV, is well under HSE06's with spin–orbit coupling, 1.17, so their edges may be other states than the real ones, or have other shapes.", "The remaining notes are on the crystal's structure and ground state.", "In r²SCAN, a gap as narrow as this crystal's is often half the real one, or less."], "on_the_method": {"known_error": "These bands' gap is far from HSE06's, which our tests don't cover, and a light band's mass can then be off by a factor of two or more."}}, "run_times": {"this_property": ["r²SCAN single point with band energies, 6 runs (16 atoms, 96 k-points): from 9 s (bands at 72 k-points) to 58 s (bands at 320 k-points) on 16 vCPUs, summing to 3.3 min.", "r²SCAN single point with band energies (16 atoms, 96 k-points, bands at 1 k-point): 17 s on 4 vCPUs (AMD EPYC).", "BoltzTraP2, band interpolation and Boltzmann transport (16 atoms, 5 bands, 632 irreducible k-points): 23 s on 4 vCPUs (AMD EPYC).", "Together these used 56 vCPU-minutes."]}}